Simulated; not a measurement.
{"formula": "BaZnCm2O5", "space_group": "I4/mcm", "property": "effective masses", "method": {"name": "r²SCAN without spin–orbit coupling or phonons, as the bare bands' conductivity masses, averaged over each edge's carriers at 300 K", "program": "The DFT code and BoltzTraP2 26.3.1", "known_error": "We have no test on magnets or on f bands, whose masses depend strongly on the functional."}, "notes": ["A carrier's mass is the harmonic mean over directions.", "The distance to the next band is the least at one k-point, among the states within 0.1 eV of the edge.", "The moments are held in their order, which a real crystal may have lost at 300 K. Another order, even of nearly the same energy, can halve or double a heavy mass.", "In reality an actinide's 5f bands are much changed by spin–orbit coupling and by correlation, which are left out, so the figures for any edge that is made of them are only a rough guide.", "Coordinates of k are in the reciprocal axes of the conventional cell.", "The remaining notes are on the crystal's structure and ground state.", "Nearly all the compounds of Cm from which the hull is built are copies of like elements' compounds, so a missing competing phase is likelier than usual.", "The gap in r²SCAN is typically 20 to 30% too narrow, by our tests.", "With spin–orbit coupling a gap in r²SCAN is usually too narrow, so it needn't be nearer the real one than the gap without.", "r²SCAN can choose the wrong magnetic order, or give one to a crystal that really has none."], "caution": "Some of these results are doubtful; see the notes after them.", "structure": {"cell": {"a": 6.71, "c": 11.551}, "sites": [["Ba", "4a", 0, 0, 0.25], ["Zn", "4b", 0, 0.5, 0.25], ["Cm", "8h", 0.1739, 0.6739, 0], ["O", "4c", 0, 0, 0], ["O", "16l", 0.1458, 0.6458, 0.3688]], "relaxed_in": "r²SCAN", "starting_structure": "a guess, made by putting other elements into another crystal's structure, with its cell estimated from like compounds, by learned potentials and a fit to DFT's volumes"}, "values": {"electron_mass_mₑ": 1.3, "electron_masses_by_direction_mₑ": {"in the ab plane": 1.0, "along c": 3.8}, "electron_density_of_states_mass_mₑ": 1.5, "effective_density_of_conduction_states_at_300_K_per_cm3": 4.6e+19, "conduction_bottom_at": "zone-boundary point k = (0, 0, 1)", "distance_to_the_next_conduction_band_of_its_spin_eV": 0.41, "hole_mass_mₑ": 1.7, "hole_masses_by_direction_mₑ": {"in the ab plane": 1.2, "along c": 37}, "hole_density_of_states_mass_mₑ": 2.9, "effective_density_of_valence_states_at_300_K_per_cm3": 1.2e+20, "valence_top_at": "zone-boundary point k = (0.5, 0.5, 0)", "distance_to_the_next_valence_band_of_its_spin_eV": 0.24}, "ground_state": {"method": "r²SCAN", "program": "dft", "energy_above_hull_meV_per_atom": 0, "magnetic_order": "antiferromagnetic"}, "notes_on_the_results": {"notes": ["HSE06 puts the conduction bottom at Γ, so the electrons' masses may differ from these."]}, "run_times": {"this_property": ["r²SCAN single point with band energies, 5 runs (18 atoms, 144 k-points, spin-polarised): from 30 s (bands at 45 k-points) to 7.7 min (bands at 320 k-points) on 16 vCPUs, summing to 11 min.", "BoltzTraP2, band interpolation and Boltzmann transport (18 atoms, 12 bands, 520 irreducible k-points): 7 s on 4 vCPUs (Intel Xeon).", "Together these used 3.0 vCPU-hours."]}}